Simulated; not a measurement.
{"property": "nucleation of a metal on a surface: a small cluster", "metal": "Co", "atoms": 2, "substrate": "monolayer 1T-SnS₂", "series": ["Co clusters on monolayer 1T-SnS₂, by the number of atoms", "Clusters of 2 atoms on monolayer 1T-SnS₂, by the metal", "Clusters of 2 Co atoms, by the substrate"], "slab": "It's one free-standing layer. Its cell has 48 atoms.", "method": "Plane-wave PAW DFT, with a dipole correction, a 2×2 k-mesh and 0.03 eV of Gaussian smearing, from which the energies are extrapolated to none. r²SCAN+rVV10 (cutoff 510 eV) chose the structures. PBEsol (420 eV) and rev-vdW-DF2 (420 eV) relaxed those again wherever they give a value, with no wider search. Each of these has its own lattice constant. HSE06+D3(BJ) (420 eV) gives single points on r²SCAN+rVV10's structures. In the DFT code each final energy had a search for lower electronic states with collinear spins, which doesn't try every magnetic order. There is no spin–orbit, zero-point or thermal term, and no vibrations were calculated. The free atom is in each method's lowest state, which needn't be the real atom's.", "search": "The learned potentials PET-MAD-S v1.6.0 and PET-OMat-S v1.0.0 (with D3) and a third one relaxed 430 random, grown and altered starts, and any that split or came within 4.3 Å of its periodic image was dropped. r²SCAN+rVV10 at 450 eV on a 1×1 k-mesh shifted off Γ began to relax 8 of their low structures, and went on with 2, of which 1 had the full settings. A potential also chose some of the relaxations' steps, but every structure here ends on DFT's own forces (at most 0.06 eV/Å, or 0.08 in the other relaxed methods).", "definitions": "On the learned potentials most of this metal's clusters break bonds of this surface, so flat and heaped ones aren't compared. The energies are of the lowest structure that was met by relaxing clusters onto the surface, and include any reaction, so the binding against free atoms is only a lower bound. A positive binding is a gain.", "known_errors": "This method missed our own marks against measurements. In r²SCAN+rVV10, dimers' binding on metals had a median error of 47% (0.09 eV; always guessing the measured median gives 34%), too strong in 6 of 14, with the right sign in 10 of 11 changes over 0.1 eV. Lone atoms' binding, nearly all on metals, had a median error of 26% (0.53 eV; always guessing the measured median gives 15%), too strong in 21 of 26, with the right sign in 48 of 62 changes over 0.1 eV. Whether the flat cluster of six is the lower gave the observed wetting in 50 of 59 pairs, and wrongly said 'wets' in 9 and 'does not wet' in 0, while guessing that metals alone are wetted gets 50. No nitride, silica or passivated face was among these. A search of twice the effort from another seed, on 5 random pairs of this sort, ended over 0.1 eV lower for 3 of 10 structures and as much higher for 1 (by at most 0.6 eV, or 4% of that one's binding against free atoms).", "doubts": ["Some of these results are doubtful; see the notes after them."], "energies_eV": {"binding per atom, against lone adatoms": {"r²SCAN+rVV10": 0.17, "PBEsol": 0.35, "rev-vdW-DF2": 0.3, "HSE06+D3(BJ)": 0.1}, "energy per atom over the bulk metal": {"r²SCAN+rVV10": 0.75, "PBEsol": 0.37, "rev-vdW-DF2": 0.36}, "binding per atom, against free atoms": {"r²SCAN+rVV10": 4.15, "PBEsol": 5.45, "rev-vdW-DF2": 4.81, "HSE06+D3(BJ)": 3.09}}, "agreement_on_the_sign": {"binding per atom, against lone adatoms": "all 4 methods agree"}, "structures_in_r²SCAN+rVV10": {"surface_cell_ang": [[14.62, 0.0], [7.31, 12.66]], "lowest": {"shape": "a line", "raised_atoms": 0, "distances_between_neighbours_ang": [3.2], "each_atom's_nearest_in_the_slab_ang": ["S 2.14, S 2.16, S 2.21, Sn 2.38", "S 2.14, S 2.16, S 2.21, Sn 2.38"], "heights_over_the_clean_slab's_highest_atom_but_H_ang": [0.05, 0.05], "largest_move_of_a_slab_atom_but_H_ang": 0.86, "bader_charge_e": 0.94, "atoms'_Hirshfeld_moments_muB": [1.1, -1.1], "moment_of_the_cell_muB": 0.0, "highest_filled_and_lowest_empty_level_on_the_mesh_from_the_vacuum_eV": [-5.74, -5.13], "binding_within_the_cluster_lifted_off_and_frozen_eV": 0.89, "binding_of_that_frozen_cluster_to_the_slab_eV": 7.4, "distance_to_its_periodic_image_ang": 11.4, "atoms_from_its_middle_ang": ["Co 1.60 0.00 0.00", "Co -1.60 0.00 0.00"], "nearest_slab_atoms_ang": ["S 0.00 1.40 0.22", "S 1.84 -2.14 0.02", "S -1.84 -2.15 0.02", "S -3.56 1.03 0.00", "S 3.56 1.03 0.00", "Sn -1.80 0.02 -2.37", "Sn 1.80 0.02 -2.37"]}}, "states_in_HSE06+D3(BJ)": {"lowest": {"moment_of_the_cell_muB": 0.0, "highest_filled_and_lowest_empty_level_on_the_mesh_from_the_vacuum_eV": [-6.05, -4.95]}, "clean slab": {"band_edges_from_the_vacuum_on_a_3x3_mesh_through_Gamma_eV": [-7.41, -4.94]}}, "lone_adatom": {"binding_against_the_free_atom_eV": {"r²SCAN+rVV10": 3.97, "PBEsol": 5.1, "rev-vdW-DF2": 4.51, "HSE06+D3(BJ)": 3.0}, "in_r²SCAN+rVV10": {"each_atom's_nearest_in_the_slab_ang": ["S 2.17, S 2.18, S 2.19, Sn 2.37"], "heights_over_the_clean_slab's_highest_atom_but_H_ang": [0.05], "largest_move_of_a_slab_atom_but_H_ang": 0.85, "bader_charge_e": 0.49, "atoms'_Hirshfeld_moments_muB": [1.2], "moment_of_the_cell_muB": 1.0, "highest_filled_and_lowest_empty_level_on_the_mesh_from_the_vacuum_eV": [-5.7, -5.2]}}, "free_atom's_unpaired_electrons": {"r²SCAN+rVV10": 3.0, "PBEsol": 3.0, "rev-vdW-DF2": 3.0, "HSE06+D3(BJ)": 3.0}, "bulk_metal_cohesive_energy_eV": {"r²SCAN+rVV10": 4.89, "PBEsol": 5.82, "rev-vdW-DF2": 5.17}, "fcc_Co_over_the_hcp_that_is_the_reference_eV": {"r²SCAN+rVV10": -0.04, "PBEsol": 0.02, "rev-vdW-DF2": 0.02}, "clean_slab_in_r²SCAN+rVV10": {"band_edges_from_the_vacuum_on_a_3x3_mesh_through_Gamma_eV": [-7.12, -5.16]}, "notes_on_the_results": {"doubts": ["On the learned potentials, bonds of the slab parted under 75% of the clusters of four that were let down on it. Such structures are many, so a lower one may well have been missed, for the lone adatom too."]}, "run_times": ["relaxations with a learned potential, and not DFT, 3 runs (49 to 50 atoms): 6 to 9 s each on one shared H100.", "search for a cluster's structures on the learned potential PET-MAD-S v1.6.0, 2 runs (49 to 50 atoms): 115 to 314 s each on 8 vCPUs (AMD EPYC).", "search for a cluster's structures on the learned potential PET-OMat-S v1.0.0, 2 runs (49 to 50 atoms): 99 to 278 s each on 8 vCPUs (AMD EPYC).", "r²SCAN+rVV10 points of a first look at a cluster, in the DFT code, 8 runs (49 to 50 atoms): 90 to 431 s each on 8 vCPUs (AMD EPYC 9755, Intel Xeon).", "r²SCAN+rVV10 points of a first look at a cluster (first steps chosen on PET-MAD-S v1.6.0, corrected to them), in the DFT code, 2 runs (49 to 50 atoms): 98 to 260 s each on 8 vCPUs (AMD EPYC, Intel Xeon).", "r²SCAN+rVV10 points of a first look at a cluster (first steps chosen on PET-OMat-S v1.0.0, corrected to them), in the DFT code, 2 runs (49 to 50 atoms): 112 to 241 s each on 8 vCPUs (AMD EPYC, Intel Xeon).", "r²SCAN+rVV10 points that relax a cluster (first steps chosen on PET-MAD-S v1.6.0, corrected to them), in the DFT code, 2 runs (49 to 50 atoms): 38 to 206 s each on 8 vCPUs (AMD EPYC, Intel Xeon).", "r²SCAN+rVV10 points that relax a cluster, in the DFT code (50 atoms): 108 s on 8 vCPUs (Intel Xeon).", "r²SCAN+rVV10 points that relax a cluster, with the search for lower states (first steps chosen on PET-MAD-S v1.6.0, corrected to them), in the DFT code, 2 runs (49 to 50 atoms): 331 to 518 s each on 16 vCPUs (AMD EPYC, Intel Xeon 6975P-C).", "PBEsol points that relax a cluster, with the search for lower states (first steps chosen on PET-MAD-S v1.6.0, corrected to them), in the DFT code, 2 runs (49 to 50 atoms): 121 to 316 s each on 16 vCPUs (Intel Xeon, Intel Xeon 6975P-C).", "rev-vdW-DF2 points that relax a cluster, with the search for lower states (first steps chosen on PET-MAD-S v1.6.0, corrected to them), in the DFT code, 2 runs (49 to 50 atoms): 174 to 226 s each on 16 vCPUs (AMD EPYC, AMD EPYC 9755).", "HSE06+D3(BJ) single point of a cluster on its slab, with the search for lower states, in the DFT code (50 atoms): 55 s on one H100.", "r²SCAN+rVV10 single points of a cluster lifted off its slab, with the search for lower states, in the DFT code (2 atoms): 773 s on 8 vCPUs (AMD EPYC 9755).", "r²SCAN+rVV10 scan of a sheet's lattice constant in the DFT code (3 atoms): 14 s on 8 vCPUs (AMD EPYC).", "r²SCAN+rVV10 relaxation of a clean slab (48 atoms): 75 s on 16 vCPUs (AMD EPYC).", "test of whether clusters break a slab's bonds, on the learned potential PET-MAD-S v1.6.0 (52 atoms): 144 s on 4 vCPUs (AMD EPYC).", "test of whether clusters break a slab's bonds, on the learned potential PET-OMat-S v1.0.0 (52 atoms): 100 s on 4 vCPUs (AMD EPYC).", "drawing of a cluster's random starts, 5 runs (49 to 51 atoms): 3 to 4 s each on 4 vCPUs (AMD EPYC, Intel Xeon).", "PBEsol scan of a sheet's lattice constant in the DFT code (3 atoms): 15 s on 8 vCPUs (AMD EPYC).", "PBEsol relaxation of a clean slab, 2 runs (48 atoms): 13 to 287 s each on 16 vCPUs (AMD EPYC, Intel Xeon).", "rev-vdW-DF2 scan of a sheet's lattice constant in the DFT code (3 atoms): 21 s on 8 vCPUs (AMD EPYC).", "rev-vdW-DF2 relaxation of a clean slab, 2 runs (48 atoms): 18 to 114 s each on 16 vCPUs (AMD EPYC, Intel Xeon 6975P-C).", "HSE06+D3(BJ) single point of a cluster on its slab, with the search for lower states, in the DFT code (49 atoms): 1,074 s on 32 vCPUs (Intel Xeon).", "r²SCAN+rVV10 single point of a clean slab, with the search for lower states, in the DFT code (48 atoms): 148 s on 16 vCPUs (Intel Xeon 6975P-C).", "r²SCAN+rVV10 states of a free atom in the DFT code (1 atoms): 152 s on 8 vCPUs (AMD EPYC).", "r²SCAN+rVV10 relaxation of a bulk metal in the DFT code, 2 runs (1 to 2 atoms): 13 to 14 s each on 8 vCPUs (AMD EPYC).", "r²SCAN+rVV10 single point of a clean slab, for its band edges, in the DFT code (48 atoms): 9 s on one H200.", "PBEsol single point of a clean slab, with the search for lower states, in the DFT code (48 atoms): 36 s on 16 vCPUs (AMD EPYC).", "PBEsol states of a free atom in the DFT code (1 atoms): 26 s on 8 vCPUs (AMD EPYC).", "PBEsol relaxation of a bulk metal in the DFT code, 2 runs (1 to 2 atoms): 9 to 10 s each on 8 vCPUs (AMD EPYC).", "rev-vdW-DF2 single point of a clean slab, with the search for lower states, in the DFT code (48 atoms): 49 s on 16 vCPUs (AMD EPYC).", "rev-vdW-DF2 states of a free atom in the DFT code (1 atoms): 109 s on 8 vCPUs (AMD EPYC).", "rev-vdW-DF2 relaxation of a bulk metal in the DFT code, 2 runs (1 to 2 atoms): 8 to 12 s each on 8 vCPUs (AMD EPYC).", "HSE06+D3(BJ) single point of a clean slab, with the search for lower states, in the DFT code (48 atoms): 22 s on one H200.", "HSE06+D3(BJ) states of a free atom in the DFT code (1 atoms): 49 s on 8 vCPUs (AMD EPYC).", "HSE06+D3(BJ) single point of a clean slab, for its band edges, in the DFT code (48 atoms): 7 s on one H200."]}